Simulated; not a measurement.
{"reaction": "Mo(acac)3 + CH3 → Mo(CH3C(O)CHC(CH2)O)(acac)2 + CH4", "what": "Abstraction in the gas: CH3 takes H from C.", "abbreviations": {"acac": "acetylacetonate, C5H7O2"}, "about": "One reaction of two uncharged molecules in the gas. The first is a precursor for atomic layer or chemical vapour deposition, a fragment of one or the product of its earlier exchanges, and the other a co-reactant, etchant, by-product or radical that it may meet. Such reactions run where doses overlap, and are only analogues of those on a surface. The reaction was listed by rule, so the same pair may react faster in another way, and its molecules may never have been made. Each is taken as a monomer, though some, such as BH3 and many of Al's, dimerise. Formulas show which atoms are joined, and no multiple bonds.", "method": {"program": "PySCF 2.15.1, in Gaussian basis sets with density fitting. Elements beyond Kr have scalar-relativistic core potentials, and lighter ones no relativity.", "search": "The learned potential OrbMol-v2 searched each molecule's shapes, conformers and spins. It sought the path from random guesses with the bonds half made, and by drawing the free molecules together, and followed each saddle down on both sides. Isomers of one complex are taken to interconvert freely.", "structures": "The lowest few forms of each molecule and the lowest path's saddles were relaxed in ωB97X-D3(BJ), in def2-TZVP with def2-SVP on C and H. So were that path's intermediates, and the reactants' complex and the deepest one where the potential binds them by over 34 kJ/mol, in one whole spin. That functional also gave the harmonic vibrations (by finite differences), the dipoles, the Mayer bond orders and the Hirshfeld charges, whose free atoms are spherical, spin-restricted Hartree–Fock ones.", "energies": "Single points on those structures in def2-TZVPD, with no counterpoise correction. ωB97M-V is the main method, and each molecule has the spin that is lowest in it. Open shells are unrestricted, and so is a singlet saddle, pair's complex or molecule with a partly filled d shell, where ωB97X-D3(BJ) finds that lower. Those states were tested for stability only in that functional, from which the others start. The d⁰ molecules of Cr, Ru and Os were tested too, unless a doubt says otherwise, but are taken as open shells only where all four functionals prefer that by 8 kJ/mol or more, since exact exchange favours it. Other singlet molecules are restricted and untested. r²SCAN has no exact exchange, and usually puts barriers too low. Spin–orbit coupling is left out, but for the levels of free O, OH and halogen atoms, which are from separate first-order PBE0 runs in our DFT code.", "thermal_terms": "Ideal gases at 1 bar, of rigid rotors with unscaled harmonic vibrations, each in one conformer. The entropy of modes under about 100 cm⁻¹ is damped by Grimme's formula. All the methods share these terms."}, "known_errors": ["Against measurements on small molecules, ωB97M-V missed three of our five marks. Its reaction enthalpies are off by 7 kJ/mol on average (8%) in 27 cases with no transition metal, which passed, and by 20 (24%) in 14 with one, which missed. Its 16 rates of abstraction are off threefold on average, which passed. Its 12 other rates are off twentyfold, and their changes between like cases by 106%, which missed. The worst are its only two of transition metals: Ti(NMe2)4 with NH3 is ten million times too slow, for no known reason, and Fe(CO)4 with H2, which changes spin, 20,000 times too fast. Its 20 activation energies are off by 7 kJ/mol (42%), which missed. In that order CCSD(T), which lacks that Ti case, is off by 6%, 16%, elevenfold, eightfold and 21%. Four more cases have no calculated rate. Nearly all the rates are of silanes and germanes, and none is of Mo, W, Ru, Rh or Ir, nor of an exchange between centres, a silylation, an addition to an oxo or a transfer of O.", "In 47 random cases with a rate, most of them small, a separate search from other random starts gave one over ten times higher in 1 (2%), by 300,000 times, and over ten times lower in 2.", "DFT refines only the potential's lowest saddle for a stage, unless that fails. "], "molecules": {"Mo(acac)3": {"spin": "quartet", "reacting_bonds": ["C–H 1.10 Å, order 0.95"], "charges_e": ["Mo +0.62", "C -0.11"], "dipole_D": 0.01, "symmetry_number": 6}, "CH3": {"spin": "doublet", "dipole_D": 0.0, "symmetry_number": 6}, "Mo(CH3C(O)CHC(CH2)O)(acac)2": {"spin": "triplet", "other_spins_over_it_kJ_mol": {"singlet, as one determinant that mixes spins (⟨S²⟩ is 1.00 in ωB97M-V), so the pure spin's gap can be twice this": {"ωB97M-V": 35.5, "PW6B95-D3(BJ)": 31.8, "PBE0-D3(BJ)": 33.4, "r²SCAN-D4": 34.6}}, "charges_e": ["Mo +0.78"], "dipole_D": 4.3, "symmetry_number": 1}, "CH4": {"spin": "singlet", "reacting_bonds": ["C–H 1.10 Å, order 1.00"], "dipole_D": 0.0, "symmetry_number": 12}}, "reaction_enthalpy_at_298_K_kJ_mol": {"ωB97M-V": -76.5, "PW6B95-D3(BJ)": -91.0, "PBE0-D3(BJ)": -74.6, "r²SCAN-D4": -80.8, "range": "16.4 kJ/mol, 20% of their mean size", "signs": "agree"}, "of_which_zero_point_kJ_mol": 10.4, "reaction_entropy_at_298_K_J_mol_K": -27.0, "ωB97M-V_reaction_free_energy_at_1_bar_kJ_mol": {"100 °C": -67.0, "200 °C": -64.9, "300 °C": -62.8, "400 °C": -60.7}, "paths": [{"whole_spin": "triplet", "tries": 200, "path": "The lowest found, which DFT didn't confirm whole, so it has no rate. A lower one may exist.", "stages": [{"no_saddle_in_DFT": "The potential has one between the reactants' complex and the products' complex. Its run crashed, or ran out of time or memory."}]}], "doubts": ["Some of these results are doubtful; see the notes after them."], "notes_on_the_results": {"doubts": ["On the potential the triplet saddle's descent towards the reactants stops in a strained form, about 45 kJ/mol over them. The way between the two wasn't sought, so the barrier may be higher."]}, "run_times": ["search over shapes, conformers and spins, with the learned potential OrbMol-v2, 2 runs (42 to 43 atoms): 187 to 224 s each on 16 vCPUs (Intel Xeon).", "ωB97X-D3(BJ) relaxations and vibrations, and single points in four functionals, in PySCF, 2 runs (42 to 43 atoms): 48,192 to 56,734 s each on 32 vCPUs (AMD EPYC).", "search over shapes, conformers and spins, with the learned potential OrbMol-v2, 2 runs (4 to 5 atoms): 9 to 13 s each on 4 vCPUs (AMD EPYC, Intel Xeon).", "ωB97X-D3(BJ) relaxations and vibrations, and single points in four functionals, in PySCF, 2 runs (4 to 5 atoms): 15 to 17 s each on 4 vCPUs (AMD EPYC).", "search for a reaction's path, with the learned potential OrbMol-v2 (47 atoms): 2,985 s on 16 vCPUs (AMD EPYC).", "a saddle search in PySCF, with no result as it passed its time limit: 60,004 s on 32 vCPUs (AMD EPYC).", "search for a reaction's path, with the learned potential OrbMol-v2 (47 atoms): 3,322 s on 32 vCPUs (AMD EPYC)."]}